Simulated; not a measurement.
{"series": "Adsorption of NiCp2 on α-Al₂O₃(0001)", "what_changes": "how the surface is ended", "about": "These values are gathered from the members' own records, and the series may have further members that aren't given here. A pair of members is compared in the methods that have both. The methods disagree on it if two put it in opposite orders, each by more than any stated margin, and it's otherwise too close to tell if one is within that margin. Signs are counted likewise. A percentage is null where the mean size is within the margin. Agreement between methods doesn't show that they're right.", "quantities": [{"quantity": "adsorption energy, in eV", "methods_and_checks": ["Plane-wave PAW DFT, with one adsorbate in a periodic slab's cell. A learned potential proposed the poses, r²SCAN+rVV10 relaxed the best, and the other functionals took its lowest structure, which they relaxed again on metals and left as it was elsewhere, so another form may be lower in them. Each value is for the lowest structure found in which the adsorbate stays whole, counted from the clean slab and the free adsorbate, and is negative for binding. A member that reacted in every start, or in effect in its lowest structure, is missing. Reactions weren't searched for and no barrier was calculated, so a member with no remark on a lower product may be only metastable too. Members can also differ in their cell, as each one's coverage shows, and unlike surfaces in their slab's thickness and in how fully they're ended."], "members": [{"member": "bare α-Al₂O₃(0001)", "note": "0.7 per nm²; Ni bonded to the surface's O at 2.00 Å, with 7 Ni–C bonds much stretched; its class is unchecked against measurements; its own record has a doubt", "r²SCAN+rVV10": -2.17, "rev-vdW-DF2": -1.51, "RPBE-D3": -1.84, "HSE06-D3": -2.56, "ωB97M-V": -2.23}, {"member": "fluorinated α-Al₂O₃(0001), with 15.3 bridging F per nm²", "note": "0.7 per nm²; no bond to the surface; its class is unchecked against measurements", "r²SCAN+rVV10": -0.41, "rev-vdW-DF2": -0.34, "RPBE-D3": -0.42, "HSE06-D3": -0.5, "ωB97M-V": -0.45}, {"member": "hydroxylated α-Al₂O₃(0001), with 15.3 bridging OH per nm²", "note": "0.7 per nm²; no bond to the surface; its class is unchecked against measurements", "r²SCAN+rVV10": -0.75, "rev-vdW-DF2": -0.65, "RPBE-D3": -0.79, "HSE06-D3": -0.83, "ωB97M-V": -0.81}], "agreement": {"margin": 0.05, "all methods": {"on_each_member's_sign": {"agree": 3, "disagree": 0}, "on_each_pair's_order": {"agree": 3, "disagree": 0}}, "rev-vdW-DF2 against r²SCAN+rVV10": {"on_each_member's_sign": {"agree": 3, "disagree": 0}, "on_each_pair's_order": {"agree": 3, "disagree": 0}, "mean_difference": 0.277, "mean_absolute_difference_as_percent_of_the_mean_size": 24.9, "mean_absolute_difference_in_changes_between_members_as_percent_of_their_mean_size": 33.5}, "RPBE-D3 against r²SCAN+rVV10": {"on_each_member's_sign": {"agree": 3, "disagree": 0}, "on_each_pair's_order": {"agree": 3, "disagree": 0}, "mean_difference": 0.0933, "mean_absolute_difference_as_percent_of_the_mean_size": 11.4, "mean_absolute_difference_in_changes_between_members_as_percent_of_their_mean_size": 21.0}, "HSE06-D3 against r²SCAN+rVV10": {"on_each_member's_sign": {"agree": 3, "disagree": 0}, "on_each_pair's_order": {"agree": 3, "disagree": 0}, "mean_difference": -0.187, "mean_absolute_difference_as_percent_of_the_mean_size": 16.8, "mean_absolute_difference_in_changes_between_members_as_percent_of_their_mean_size": 17.6}, "ωB97M-V against r²SCAN+rVV10": {"on_each_member's_sign": {"agree": 3, "disagree": 0}, "on_each_pair's_order": {"agree": 3, "disagree": 0}, "mean_difference": -0.0533, "mean_absolute_difference_as_percent_of_the_mean_size": 4.8, "mean_absolute_difference_in_changes_between_members_as_percent_of_their_mean_size": 1.1}}}]}